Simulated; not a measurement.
{"series": "The slip by [1 0 0] on (0 1 0) in NbAs-type crystals", "what_changes": "the crystal", "about": "These values are gathered from the members' own records, and the series may have further members that aren't given here. A pair of members is compared in the methods that have both. The methods disagree on it if two put it in opposite orders, each by more than any stated margin, and it's otherwise too close to tell if one is within that margin. Signs are counted likewise. A percentage is null where the mean size is within the margin. Agreement between methods doesn't show that they're right.", "quantities": [{"quantity": "the highest energy on the straight path, in mJ/m²", "methods_and_checks": ["r²SCAN relaxed a member in the DFT code, with plane waves and PAW, and any other functional is a single point on that structure, scaled to its own volume but for HSE06 and TASK. The energy of slip hasn't been checked against measurements."], "members": [{"member": "NbP", "r2SCAN": 2510.0, "PBEsol": 2689.0, "RPBE": 2336.0, "LDA": 2755.0}, {"member": "NbAs", "r2SCAN": 2295.0, "PBEsol": 2452.0, "RPBE": 2091.0, "LDA": 2529.0}, {"member": "TaP", "r2SCAN": 2766.0, "PBEsol": 2909.0, "RPBE": 2540.0, "LDA": 2988.0}], "agreement": {"margin": 5.0, "all methods": {"on_each_member's_sign": {"agree": 3, "disagree": 0}, "on_each_pair's_order": {"agree": 3, "disagree": 0}}, "PBEsol against r2SCAN": {"on_each_member's_sign": {"agree": 3, "disagree": 0}, "on_each_pair's_order": {"agree": 3, "disagree": 0}, "mean_difference": 160.0, "mean_absolute_difference_as_percent_of_the_mean_size": 6.3, "mean_absolute_difference_in_changes_between_members_as_percent_of_their_mean_size": 7.6}, "RPBE against r2SCAN": {"on_each_member's_sign": {"agree": 3, "disagree": 0}, "on_each_pair's_order": {"agree": 3, "disagree": 0}, "mean_difference": -201.0, "mean_absolute_difference_as_percent_of_the_mean_size": 8.0, "mean_absolute_difference_in_changes_between_members_as_percent_of_their_mean_size": 11.0}, "LDA against r2SCAN": {"on_each_member's_sign": {"agree": 3, "disagree": 0}, "on_each_pair's_order": {"agree": 3, "disagree": 0}, "mean_difference": 234.0, "mean_absolute_difference_as_percent_of_the_mean_size": 9.3, "mean_absolute_difference_in_changes_between_members_as_percent_of_their_mean_size": 4.9}}}, {"quantity": "the highest energy on the path that relaxes sideways, in mJ/m²", "methods_and_checks": ["r²SCAN relaxed a member in the DFT code, with plane waves and PAW, and any other functional is a single point on that structure, scaled to its own volume but for HSE06 and TASK. The energy of slip hasn't been checked against measurements."], "members": [{"member": "NbP", "r2SCAN": 2201.0, "PBEsol": 2299.0, "RPBE": 2036.0, "LDA": 2350.0}, {"member": "NbAs", "r2SCAN": 2040.0, "PBEsol": 2129.0, "RPBE": 1841.0, "LDA": 2193.0}, {"member": "TaP", "r2SCAN": 2510.0, "PBEsol": 2575.0, "RPBE": 2290.0, "LDA": 2637.0}], "agreement": {"margin": 5.0, "all methods": {"on_each_member's_sign": {"agree": 3, "disagree": 0}, "on_each_pair's_order": {"agree": 3, "disagree": 0}}, "PBEsol against r2SCAN": {"on_each_member's_sign": {"agree": 3, "disagree": 0}, "on_each_pair's_order": {"agree": 3, "disagree": 0}, "mean_difference": 84.0, "mean_absolute_difference_as_percent_of_the_mean_size": 3.7, "mean_absolute_difference_in_changes_between_members_as_percent_of_their_mean_size": 7.0}, "RPBE against r2SCAN": {"on_each_member's_sign": {"agree": 3, "disagree": 0}, "on_each_pair's_order": {"agree": 3, "disagree": 0}, "mean_difference": -195.0, "mean_absolute_difference_as_percent_of_the_mean_size": 8.7, "mean_absolute_difference_in_changes_between_members_as_percent_of_their_mean_size": 11.7}, "LDA against r2SCAN": {"on_each_member's_sign": {"agree": 3, "disagree": 0}, "on_each_pair's_order": {"agree": 3, "disagree": 0}, "mean_difference": 143.0, "mean_absolute_difference_as_percent_of_the_mean_size": 6.4, "mean_absolute_difference_in_changes_between_members_as_percent_of_their_mean_size": 5.5}}}]}